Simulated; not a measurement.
{"series": "Adsorption of H2O on H-ended Ge", "what_changes": "the face", "about": "These values are gathered from the members' own records, and the series may have further members that aren't given here. A pair of members is compared in the methods that have both. The methods disagree on it if two put it in opposite orders, each by more than any stated margin, and it's otherwise too close to tell if one is within that margin. Signs are counted likewise. A percentage is null where the mean size is within the margin. Agreement between methods doesn't show that they're right.", "quantities": [{"quantity": "adsorption energy, in eV", "methods_and_checks": ["Plane-wave PAW DFT, with one adsorbate in a periodic slab's cell. A learned potential proposed the poses, r²SCAN+rVV10 relaxed the best, and the other functionals took its lowest structure, which they relaxed again on metals and left as it was elsewhere, so another form may be lower in them. Each value is for the lowest structure found in which the adsorbate stays whole, counted from the clean slab and the free adsorbate, and is negative for binding. A member that reacted in every start, or in effect in its lowest structure, is missing. Reactions weren't searched for and no barrier was calculated, so a member with no remark on a lower product may be only metastable too. Members can also differ in their cell, as each one's coverage shows, and unlike surfaces in their slab's thickness and in how fully they're ended."], "members": [{"member": "Ge(100)-(2×1), with one H on each dimer atom", "note": "0.8 per nm²; no bond to the surface; its class is unchecked against measurements", "r²SCAN+rVV10": -0.26, "rev-vdW-DF2": -0.21, "RPBE-D3": -0.21, "HSE06-D3": -0.24, "ωB97M-V": -0.27}, {"member": "Ge(110), with one H on each top Ge atom", "note": "0.7 per nm²; no bond to the surface; its class is unchecked against measurements", "r²SCAN+rVV10": -0.15, "rev-vdW-DF2": -0.12, "RPBE-D3": -0.13, "HSE06-D3": -0.13, "ωB97M-V": -0.14}, {"member": "Ge(111), with one H on each top Ge atom", "note": "0.8 per nm²; no bond to the surface; its class is unchecked against measurements", "r²SCAN+rVV10": -0.13, "rev-vdW-DF2": -0.09, "RPBE-D3": -0.1, "HSE06-D3": -0.11, "ωB97M-V": -0.13}], "agreement": {"margin": 0.05, "all methods": {"on_each_member's_sign": {"agree": 3, "disagree": 0}, "on_each_pair's_order": {"agree": 2, "disagree": 0, "too_close_to_tell": 1}}, "rev-vdW-DF2 against r²SCAN+rVV10": {"on_each_member's_sign": {"agree": 3, "disagree": 0}, "on_each_pair's_order": {"agree": 2, "disagree": 0, "too_close_to_tell": 1}, "mean_difference": 0.04, "mean_absolute_difference_as_percent_of_the_mean_size": 22.2, "mean_absolute_difference_in_changes_between_members_as_percent_of_their_mean_size": 15.4}, "RPBE-D3 against r²SCAN+rVV10": {"on_each_member's_sign": {"agree": 3, "disagree": 0}, "on_each_pair's_order": {"agree": 2, "disagree": 0, "too_close_to_tell": 1}, "mean_difference": 0.0333, "mean_absolute_difference_as_percent_of_the_mean_size": 18.5, "mean_absolute_difference_in_changes_between_members_as_percent_of_their_mean_size": 23.1}, "HSE06-D3 against r²SCAN+rVV10": {"on_each_member's_sign": {"agree": 3, "disagree": 0}, "on_each_pair's_order": {"agree": 2, "disagree": 0, "too_close_to_tell": 1}, "mean_difference": 0.02, "mean_absolute_difference_as_percent_of_the_mean_size": 11.1, "mean_absolute_difference_in_changes_between_members_as_percent_of_their_mean_size": 0.0}, "ωB97M-V against r²SCAN+rVV10": {"on_each_member's_sign": {"agree": 3, "disagree": 0}, "on_each_pair's_order": {"agree": 2, "disagree": 0, "too_close_to_tell": 1}, "mean_difference": 0.0, "mean_absolute_difference_as_percent_of_the_mean_size": 3.7, "mean_absolute_difference_in_changes_between_members_as_percent_of_their_mean_size": 15.4}}}]}